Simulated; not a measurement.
{"material": "R-3 ZnPtF₆(01-12) on P2₁/m ZrS₃(001)", "family": "junctions of semiconductors and insulators", "design": {"substrate": "ZrS3", "film": "ZnPtF6", "fit": 1}, "method": "One abrupt interface between two stoichiometric slabs in vacuum, at 0 K, with the film strained to the substrate. Indices are on the axes of each space group's standard setting. Each crystal was relaxed beforehand in r²SCAN+rVV10 in VASP. The learned potential PET-MAD ranked its faces and endings, and with D3 chose the arrangement, and but for magnetic metals and some other magnets set the film's thinning and inner displacements and each slab's far face, which DFT holds as they are. r²SCAN+rVV10 in our DFT code (PAW, 480 eV, dipole correction) relaxed up to 6 Å on each side of the interface, and the same atoms of each slab alone, for up to three pairs of endings. The values are those of the pair with the highest work of separation less the cost of its two cuts, which is the potential's less what the bare slabs gain in DFT. Band edges are those of the unstrained bulk crystals in HSE06, plus any spin–orbit shift from r²SCAN in VASP, lined up by the atoms' potentials in each slab's middle, and followed to the interface along any field there.", "check_against_measurements": {"summary": "The valence offsets were compared with published measurements on 103 pairs, whatever face was measured, and the conduction offsets on 40, many of them derived from measured gaps. They were 0.91 and 0.93 eV off (root mean square). Half of the valence offsets were within 0.38 eV, but 19 missed by over 1 eV, and the worst by 3.9 eV. Sorted afterwards, those with a face that is said to be made neutral by a partly filled plane, or with a warning of a field, did no better than predicting no change, and those with a gap of over 6 eV were about 1.2 eV off. The work and the dipole are unchecked. About a fifth of the library was added after this comparison: most of its magnets, ordered alloys and semimetals, every crystal of over 24 atoms, and those with Pr, Nd or a noble gas.", "properties": {"valence offset": {"bar": "missed, with a mean error in a change of 0.92 eV, against a bar of 0.35 and 1.76 for predicting no change", "least_change_taken_as_resolved": "0.95 eV"}, "conduction offset": {"bar": "missed, with a mean error in a change of 0.70 eV, against a bar of 0.35 and 1.42 for predicting no change", "least_change_taken_as_resolved": "0.95 eV"}}}, "known_limit": "Our DFT code often warns that a k-mesh, which is shifted off Γ, lacks the crystal's symmetry. For 107 bulk crystals with that warning, the HSE06 gaps were within 0.1 eV of VASP's. Its effect on the slabs is untested.", "warnings": ["Nothing tests how far the two crystals would react in time, or whether this interface could be grown. Other faces, endings or oxygen contents can give very different values."], "caution": "Some of these results are doubtful; see the notes after them.", "substrate": {"formula": "ZrS3", "space_group": "P2_1/m", "lattice_lengths_A": [5.143, 3.637, 9.022], "face": "(001)", "cells_in_the_ending": 1, "outer_planes_before_relaxing": "S₂, Zr at 1.6 Å, S at 2.5 Å", "on_the_relaxed_bare_face": "each element's outermost atom lies at a depth of 0.0 Å for S and 1.6 Å for Zr", "hse06_gap_eV": 1.97, "r2scan_rvv10_gap_without_spin_orbit_coupling_eV": 1.43, "spin_orbit_coupling_included": true, "bare_ionisation_energy_eV": 6.61, "bare_electron_affinity_eV": 4.64}, "film": {"formula": "ZnPtF6", "space_group": "R-3", "lattice_lengths_A": [4.885, 4.885, 13.763], "face": "(01-12)", "cells_in_the_ending": 1, "outer_planes_before_relaxing": "F, F₂ at 1.2 Å, ZnPt at 1.8 Å, F₂ at 2.4 Å (the cut goes through a plane of F₂, and leaves it partly filled, with F)", "on_the_relaxed_bare_face": "each element's outermost atom lies at a depth of 0.0 Å for F, 1.7 Å for Pt and 1.9 Å for Zn", "note": "The lattice lengths are the unstrained crystal's, and the bare levels the strained film's.", "hse06_gap_eV": 4.27, "r2scan_rvv10_gap_without_spin_orbit_coupling_eV": 2.73, "spin_orbit_coupling_included": true, "bare_ionisation_energy_eV": 10.27, "bare_electron_affinity_eV": 6.0}, "fit": "3 cells of ZnPtF₆(01-12) on 4 of ZrS₃(001), with [01-1-1] along [100], in 74.8 Å² and 216 atoms; the film is strained by −0.7% and −4.5% in the plane and +1.9% along its normal", "values": {"valence_offset_eV": -3.34, "conduction_offset_eV": -1.04, "work_of_separation_J_per_m2": 0.2, "shortest_distance_across_A": 2.8, "interface_dipole_eV": 0.32, "alignment": "staggered (type II), with the lower conduction edge in ZnPtF₆ and the higher valence edge in ZrS₃"}, "standard_errors": {}, "definitions": {"valence_offset_eV": "The film's valence edge less the substrate's.", "conduction_offset_eV": "The film's conduction edge less the substrate's.", "work_of_separation_J_per_m2": "The energy to part the interface into two relaxed slabs, with the film still strained.", "shortest_distance_across_A": "The shortest distance between an atom of the substrate and one of the film.", "interface_dipole_eV": "How far joining raises the film's levels against the substrate's, from where a common vacuum level puts them."}, "search": ["the learned potential PET-MAD, with D3's dispersion, relaxed 32 placings, and has a work of separation of 0.34 J/m² for this one", "ZrS₃ ends, before relaxing and in one cell of its face, in S₂, Zr at 1.6 Å, S at 2.5 Å", "ZnPtF₆ ends, before relaxing and in one cell of its face, in F, F₂ at 1.2 Å, ZnPt at 1.8 Å, F₂ at 2.4 Å (the cut goes through a plane of F₂, and leaves it partly filled, with F)"], "other_endings": [], "bonding": "shortest distance across 2.80 Å (F–S, the film's atom first); contacts within 1.17 times their covalent radii and 0.7 Å of both atoms' shortest: none", "structure": {"cell_A": [[0.0, 5.143, 0.0], [-14.547, 0.0, 0.0], [0.0, 0.0, 57.6]], "symbols": "S S Zr S S Zr S S S S Zr S S Zr S S S S Zr S S Zr S S S S Zr S S Zr S S S S Zr S S Zr S S S S Zr S S Zr S S S S Zr S S Zr S S S S Zr S S Zr S S S S Zr S S Zr S S S S Zr S S Zr S S S S Zr S S Zr S S S S Zr S S Zr S S F F F Zn Pt F F F F F F Zn Pt F F F F F F Zn Pt F F F F F F Zn Pt F F F F F F Zn Pt F F F F F F Zn Pt F F F F F F Zn Pt F F F F F F Zn Pt F F F F F F Zn Pt F F F F F F Zn Pt F F F F F F Zn Pt F F F F F F Zn Pt F F F F F F Zn Pt F F F F F F Zn Pt F F F F F F Zn Pt F F F", "substrate_atoms": 96, "positions_from_the_learned_potential_A": [[-10.0, 5.06, 6.68], [-10.01, 1.98, 6.68], [-8.18, 0.95, 8.25], [-8.18, 3.52, 9.16], [-10.0, 0.94, 10.12], [-10.0, 3.52, 11.03], [-8.18, 2.47, 12.59], [-8.18, 4.54, 12.61], [-10.0, 1.09, 15.63], [-10.0, 3.15, 15.65], [-8.18, 2.11, 17.21], [-8.18, 4.68, 18.1], [-10.0, 2.11, 19.08], [-10.0, 4.68, 19.97], [-8.18, 3.64, 21.53], [-8.18, 0.56, 21.55], [-10.0, 2.25, 24.57], [-10.0, 4.31, 24.59], [-8.18, 3.27, 26.15], [-8.19, 0.7, 27.06], [-10.0, 3.27, 28.02], [-10.0, 0.7, 28.96], [-8.16, 4.8, 30.49], [-8.18, 1.73, 30.51], [-6.36, 5.06, 6.68], [-6.37, 1.98, 6.68], [-4.55, 0.95, 8.25], [-4.55, 3.52, 9.16], [-6.37, 0.94, 10.12], [-6.36, 3.52, 11.03], [-4.55, 2.47, 12.59], [-4.55, 4.54, 12.61], [-6.36, 1.09, 15.63], [-6.36, 3.15, 15.65], [-4.55, 2.11, 17.21], [-4.55, 4.68, 18.1], [-6.36, 2.11, 19.08], [-6.36, 4.68, 19.97], [-4.55, 3.64, 21.53], [-4.55, 0.56, 21.55], [-6.36, 2.25, 24.57], [-6.36, 4.31, 24.59], [-4.55, 3.27, 26.15], [-4.56, 0.7, 27.03], [-6.36, 3.27, 28.01], [-6.36, 0.71, 28.94], [-4.52, 4.82, 30.45], [-4.52, 1.74, 30.44], [-2.73, 5.06, 6.68], [-2.73, 1.98, 6.68], [-0.91, 0.95, 8.25], [-0.91, 3.52, 9.16], [-2.73, 0.94, 10.12], [-2.73, 3.52, 11.03], [-0.91, 2.47, 12.59], [-0.91, 4.54, 12.61], [-2.73, 1.09, 15.63], [-2.73, 3.15, 15.65], [-0.91, 2.11, 17.21], [-0.91, 4.68, 18.1], [-2.73, 2.11, 19.08], [-2.73, 4.68, 19.97], [-0.91, 3.64, 21.53], [-0.91, 0.56, 21.55], [-2.73, 2.25, 24.57], [-2.73, 4.31, 24.59], [-0.91, 3.27, 26.15], [-0.89, 0.7, 27.03], [-2.72, 3.27, 28.0], [-2.72, 0.71, 28.89], [-0.93, 4.81, 30.44], [-0.93, 1.72, 30.45], [-13.64, 5.06, 6.68], [-13.64, 1.98, 6.68], [-11.82, 0.95, 8.25], [-11.82, 3.52, 9.16], [-13.64, 0.94, 10.12], [-13.64, 3.52, 11.03], [-11.82, 2.47, 12.59], [-11.82, 4.54, 12.61], [-13.64, 1.09, 15.63], [-13.64, 3.15, 15.65], [-11.82, 2.11, 17.21], [-11.82, 4.68, 18.1], [-13.64, 2.11, 19.08], [-13.64, 4.68, 19.97], [-11.82, 3.64, 21.53], [-11.82, 0.56, 21.55], [-13.64, 2.25, 24.57], [-13.64, 4.31, 24.59], [-11.82, 3.27, 26.15], [-11.81, 0.7, 27.06], [-13.63, 3.27, 28.01], [-13.64, 0.7, 28.94], [-11.83, 4.79, 30.48], [-11.83, 1.71, 30.51], [-1.69, 0.9, 50.92], [-13.88, 1.53, 49.83], [-0.11, 4.09, 49.85], [-13.14, 3.14, 49.02], [-0.93, 0.6, 49.22], [-1.72, 2.27, 48.6], [-2.53, 4.82, 48.63], [-0.15, 0.27, 47.41], [-13.87, 2.85, 47.22], [-1.75, 3.5, 46.11], [-2.57, 0.94, 46.1], [-0.91, 0.04, 45.52], [-13.05, 2.61, 45.47], [-13.81, 4.28, 44.88], [-0.09, 1.71, 44.85], [-2.6, 2.37, 43.7], [-1.67, 4.95, 43.6], [-13.88, 0.47, 42.45], [-0.17, 3.04, 42.42], [-13.05, 2.15, 41.82], [-0.92, 4.72, 41.81], [-1.68, 1.25, 41.2], [-2.52, 3.82, 41.18], [-0.17, 4.48, 40.03], [-13.79, 1.93, 39.93], [-1.76, 2.59, 38.78], [-2.59, 0.01, 38.75], [-0.94, 4.26, 38.12], [-13.05, 1.69, 38.16], [-13.83, 3.35, 37.52], [-0.1, 0.79, 37.51], [-2.52, 1.43, 36.41], [-1.72, 4.01, 36.2], [-13.88, 4.56, 35.0], [-0.16, 1.98, 35.05], [-12.97, 1.11, 34.66], [-0.94, 3.64, 34.41], [-1.77, 0.15, 33.74], [-2.53, 2.7, 33.77], [-0.14, 3.28, 32.71], [-6.54, 0.9, 50.92], [-4.18, 1.53, 49.83], [-4.96, 4.09, 49.85], [-3.44, 3.14, 49.02], [-5.78, 0.6, 49.22], [-6.57, 2.27, 48.6], [-7.38, 4.82, 48.63], [-5.0, 0.27, 47.41], [-4.17, 2.85, 47.22], [-6.6, 3.5, 46.11], [-7.42, 0.94, 46.1], [-5.76, 0.04, 45.52], [-3.35, 2.61, 45.47], [-4.11, 4.28, 44.88], [-4.94, 1.71, 44.85], [-7.45, 2.37, 43.7], [-6.52, 4.95, 43.6], [-4.18, 0.47, 42.45], [-5.01, 3.04, 42.42], [-3.35, 2.15, 41.82], [-5.77, 4.72, 41.81], [-6.53, 1.25, 41.2], [-7.36, 3.82, 41.18], [-5.02, 4.48, 40.03], [-4.1, 1.93, 39.93], [-6.61, 2.59, 38.78], [-7.44, 0.01, 38.75], [-5.79, 4.26, 38.13], [-3.35, 1.69, 38.16], [-4.13, 3.35, 37.52], [-4.94, 0.79, 37.5], [-7.37, 1.45, 36.41], [-6.55, 4.05, 36.2], [-4.18, 4.55, 34.92], [-5.02, 1.97, 35.03], [-3.28, 1.11, 34.65], [-5.83, 3.63, 34.4], [-6.65, 0.14, 33.72], [-7.44, 2.71, 33.81], [-5.13, 3.22, 32.67], [-11.38, 0.9, 50.92], [-9.03, 1.53, 49.83], [-9.81, 4.09, 49.85], [-8.29, 3.14, 49.02], [-10.63, 0.6, 49.22], [-11.41, 2.27, 48.6], [-12.23, 4.82, 48.63], [-9.85, 0.27, 47.41], [-9.02, 2.85, 47.22], [-11.45, 3.5, 46.11], [-12.27, 0.94, 46.1], [-10.6, 0.04, 45.52], [-8.2, 2.61, 45.47], [-8.96, 4.28, 44.88], [-9.79, 1.71, 44.85], [-12.3, 2.37, 43.7], [-11.37, 4.95, 43.6], [-9.03, 0.47, 42.45], [-9.86, 3.04, 42.42], [-8.2, 2.15, 41.82], [-10.62, 4.72, 41.81], [-11.38, 1.25, 41.2], [-12.21, 3.82, 41.18], [-9.87, 4.48, 40.03], [-8.94, 1.93, 39.93], [-11.45, 2.59, 38.78], [-12.29, 0.01, 38.75], [-10.64, 4.26, 38.12], [-8.2, 1.69, 38.16], [-8.98, 3.35, 37.52], [-9.79, 0.79, 37.5], [-12.21, 1.43, 36.41], [-11.39, 4.0, 36.18], [-9.04, 4.55, 34.94], [-9.88, 1.96, 34.98], [-8.13, 1.09, 34.66], [-10.66, 3.64, 34.37], [-11.5, 0.15, 33.72], [-12.27, 2.7, 33.77], [-9.94, 3.31, 32.61]], "relaxed_positions_A": [[-10.0, 5.06, 6.68], [-10.01, 1.98, 6.68], [-8.18, 0.95, 8.25], [-8.18, 3.52, 9.16], [-10.0, 0.94, 10.12], [-10.0, 3.52, 11.03], [-8.18, 2.47, 12.59], [-8.18, 4.54, 12.61], [-10.0, 1.09, 15.63], [-10.0, 3.15, 15.65], [-8.18, 2.11, 17.21], [-8.18, 4.68, 18.1], [-10.0, 2.11, 19.08], [-10.0, 4.68, 19.97], [-8.18, 3.64, 21.53], [-8.18, 0.56, 21.55], [-10.0, 2.25, 24.57], [-10.0, 4.31, 24.59], [-8.18, 3.27, 26.15], [-8.19, 0.71, 27.06], [-10.0, 3.27, 28.03], [-10.0, 0.7, 28.95], [-8.17, 4.79, 30.48], [-8.17, 1.72, 30.54], [-6.36, 5.06, 6.68], [-6.37, 1.98, 6.68], [-4.55, 0.95, 8.25], [-4.55, 3.52, 9.16], [-6.37, 0.94, 10.12], [-6.36, 3.52, 11.03], [-4.55, 2.47, 12.59], [-4.55, 4.54, 12.61], [-6.36, 1.09, 15.63], [-6.36, 3.15, 15.65], [-4.55, 2.11, 17.21], [-4.55, 4.68, 18.1], [-6.36, 2.11, 19.08], [-6.36, 4.68, 19.97], [-4.55, 3.64, 21.53], [-4.55, 0.56, 21.55], [-6.36, 2.25, 24.57], [-6.36, 4.31, 24.59], [-4.55, 3.27, 26.15], [-4.56, 0.7, 27.03], [-6.37, 3.28, 28.02], [-6.36, 0.71, 28.92], [-4.52, 4.85, 30.48], [-4.52, 1.78, 30.42], [-2.73, 5.06, 6.68], [-2.73, 1.98, 6.68], [-0.91, 0.95, 8.25], [-0.91, 3.52, 9.16], [-2.73, 0.94, 10.12], [-2.73, 3.52, 11.03], [-0.91, 2.47, 12.59], [-0.91, 4.54, 12.61], [-2.73, 1.09, 15.63], [-2.73, 3.15, 15.65], [-0.91, 2.11, 17.21], [-0.91, 4.68, 18.1], [-2.73, 2.11, 19.08], [-2.73, 4.68, 19.97], [-0.91, 3.64, 21.53], [-0.91, 0.56, 21.55], [-2.73, 2.25, 24.57], [-2.73, 4.31, 24.59], [-0.91, 3.27, 26.15], [-0.9, 0.71, 27.03], [-2.73, 3.28, 28.01], [-2.72, 0.71, 28.87], [-0.93, 4.79, 30.42], [-0.93, 1.72, 30.47], [-13.64, 5.06, 6.68], [-13.64, 1.98, 6.68], [-11.82, 0.95, 8.25], [-11.82, 3.52, 9.16], [-13.64, 0.94, 10.12], [-13.64, 3.52, 11.03], [-11.82, 2.47, 12.59], [-11.82, 4.54, 12.61], [-13.64, 1.09, 15.63], [-13.64, 3.15, 15.65], [-11.82, 2.11, 17.21], [-11.82, 4.68, 18.1], [-13.64, 2.11, 19.08], [-13.64, 4.68, 19.97], [-11.82, 3.64, 21.53], [-11.82, 0.56, 21.55], [-13.64, 2.25, 24.57], [-13.64, 4.31, 24.59], [-11.82, 3.27, 26.15], [-11.81, 0.7, 27.06], [-13.64, 3.27, 28.02], [-13.64, 0.7, 28.91], [-11.84, 4.78, 30.48], [-11.84, 1.71, 30.53], [-1.71, 0.88, 50.94], [-13.9, 1.51, 49.84], [-0.13, 4.07, 49.87], [-13.16, 3.12, 49.04], [-0.95, 0.58, 49.23], [-1.74, 2.25, 48.62], [-2.55, 4.8, 48.65], [-0.17, 0.25, 47.43], [-13.89, 2.83, 47.24], [-1.77, 3.48, 46.13], [-2.59, 0.92, 46.12], [-0.93, 0.02, 45.54], [-13.07, 2.59, 45.49], [-13.83, 4.26, 44.89], [-0.11, 1.69, 44.87], [-2.62, 2.35, 43.72], [-1.69, 4.93, 43.62], [-13.9, 0.45, 42.47], [-0.19, 3.02, 42.44], [-13.07, 2.13, 41.83], [-0.94, 4.7, 41.83], [-1.7, 1.23, 41.22], [-2.54, 3.8, 41.19], [-0.19, 4.46, 40.05], [-13.81, 1.91, 39.94], [-1.78, 2.57, 38.8], [-2.61, -0.01, 38.77], [-0.96, 4.24, 38.13], [-13.06, 1.67, 38.18], [-13.84, 3.33, 37.56], [-0.11, 0.78, 37.54], [-2.56, 1.42, 36.43], [-1.74, 4.01, 36.27], [-13.88, 4.59, 35.07], [-0.14, 1.99, 35.11], [-12.98, 1.11, 34.63], [-0.93, 3.65, 34.48], [-1.75, 0.15, 33.82], [-2.52, 2.71, 33.84], [-0.1, 3.3, 32.82], [-6.56, 0.88, 50.94], [-4.2, 1.51, 49.84], [-4.98, 4.07, 49.87], [-3.46, 3.12, 49.04], [-5.8, 0.58, 49.23], [-6.59, 2.25, 48.62], [-7.4, 4.8, 48.65], [-5.02, 0.25, 47.43], [-4.19, 2.83, 47.24], [-6.62, 3.48, 46.13], [-7.44, 0.92, 46.12], [-5.78, 0.02, 45.54], [-3.37, 2.59, 45.49], [-4.13, 4.26, 44.89], [-4.96, 1.69, 44.87], [-7.47, 2.35, 43.72], [-6.54, 4.93, 43.62], [-4.2, 0.45, 42.47], [-5.03, 3.02, 42.44], [-3.37, 2.13, 41.83], [-5.79, 4.7, 41.83], [-6.55, 1.23, 41.22], [-7.38, 3.8, 41.19], [-5.04, 4.46, 40.05], [-4.12, 1.91, 39.94], [-6.62, 2.57, 38.8], [-7.46, -0.01, 38.77], [-5.81, 4.24, 38.13], [-3.37, 1.67, 38.18], [-4.14, 3.33, 37.55], [-4.96, 0.78, 37.54], [-7.41, 1.45, 36.42], [-6.56, 4.07, 36.26], [-4.18, 4.56, 34.99], [-5.01, 1.98, 35.12], [-3.3, 1.11, 34.63], [-5.81, 3.63, 34.47], [-6.61, 0.13, 33.78], [-7.41, 2.71, 33.87], [-5.07, 3.15, 32.8], [-11.4, 0.88, 50.94], [-9.05, 1.51, 49.84], [-9.83, 4.07, 49.87], [-8.31, 3.12, 49.04], [-10.64, 0.58, 49.23], [-11.43, 2.25, 48.62], [-12.25, 4.8, 48.65], [-9.87, 0.25, 47.43], [-9.04, 2.83, 47.24], [-11.47, 3.48, 46.13], [-12.29, 0.92, 46.12], [-10.62, 0.02, 45.54], [-8.22, 2.59, 45.49], [-8.98, 4.26, 44.89], [-9.81, 1.69, 44.87], [-12.32, 2.35, 43.72], [-11.39, 4.93, 43.62], [-9.05, 0.45, 42.47], [-9.88, 3.02, 42.44], [-8.22, 2.13, 41.83], [-10.64, 4.7, 41.83], [-11.4, 1.23, 41.22], [-12.23, 3.8, 41.19], [-9.89, 4.46, 40.05], [-8.96, 1.91, 39.94], [-11.47, 2.57, 38.8], [-12.31, -0.01, 38.77], [-10.66, 4.24, 38.12], [-8.22, 1.67, 38.18], [-8.99, 3.33, 37.55], [-9.81, 0.78, 37.53], [-12.25, 1.41, 36.43], [-11.4, 3.99, 36.25], [-9.03, 4.57, 35.01], [-9.85, 1.98, 35.03], [-8.12, 1.08, 34.62], [-10.65, 3.65, 34.44], [-11.47, 0.15, 33.8], [-12.25, 2.72, 33.83], [-9.89, 3.33, 32.73]], "largest_force_eV_per_A": 0.017}, "notes_on_the_results": {"warnings": ["ZnPtF₆'s bare levels, and so the dipole, are those of its partly filled plane, and may be far from a real surface's. So may the line-up, where the crystals hardly bond."]}, "run_times": ["structure search with the learned potential PET-MAD and D3 (216 atoms): 914 s on 16 vCPUs (AMD EPYC).", "r²SCAN+rVV10 potentials and edges of a bulk crystal in our DFT code, 2 runs (8 atoms): 7 to 8 s each on 16 vCPUs (AMD EPYC).", "HSE06 band edges of a bulk crystal in our DFT code, 2 runs (8 atoms): 9 to 16 s each on 16 vCPUs (AMD EPYC, Intel Xeon).", "r²SCAN+rVV10 relaxation of a slab in our DFT code, 3 runs (96 to 216 atoms): 80 to 1,416 s each on 16 vCPUs (AMD EPYC, Intel Xeon).", "r²SCAN+rVV10 single point of a slab in our DFT code, 3 runs (96 to 216 atoms): 31 to 521 s each on 16 vCPUs (AMD EPYC, Intel Xeon)."]}